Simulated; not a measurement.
{"formula": "PbCdAs2O7", "space_group": "P-1", "property": "Bader charges", "method": {"name": "r²SCAN, with Bader's analysis of the density", "program": "our DFT code", "known_error": "In our tests on over 100 crystals, our DFT code's and VASP's mean charges of an element differed by 0.01 e in the median, and by about 0.3 e at most, in perchlorates, where our DFT code's match a calculation with all the electrons."}, "notes": ["A Bader charge is not an oxidation state: in a salt it's usually smaller, and in an alloy it also counts how the atoms share the space.", "Our own script averages the atoms' charges, and gives any maximum of the density on a bond between two like atoms of a non-metal or metalloid to those atoms.", "The values leave out spin–orbit coupling.", "The remaining notes are on the crystal's structure and ground state.", "The gap in r²SCAN is typically 20 to 30% too narrow, by our tests."], "values": {"mean_charges_e": {"Pb": 1.54, "Cd": 1.41, "As": 2.8, "O": -1.22}, "mean_basin_volumes_Å3": {"Pb": 21.5, "Cd": 14.4, "As": 7.7, "O": 14.6}}, "structure": {"cell": {"a": 5.858, "b": 7.149, "c": 7.555, "alpha": 101.13, "beta": 91.68, "gamma": 98.13}, "sites": [["Pb", "2i", 0.2263, 0.2774, 0.4345], ["Cd", "2i", 0.1776, 0.1658, 0.8974], ["As", "2i", 0.2908, 0.67, 0.8893], ["As", "2i", 0.3311, 0.7805, 0.3186], ["O", "2i", 0.0935, 0.8213, 0.8865], ["O", "2i", 0.1148, 0.9107, 0.3237], ["O", "2i", 0.2054, 0.4486, 0.7695], ["O", "2i", 0.2953, 0.6168, 0.1089], ["O", "2i", 0.3285, 0.6405, 0.4723], ["O", "2i", 0.4037, 0.0916, 0.6677], ["O", "2i", 0.4397, 0.2266, 0.1363]], "relaxed_in": "r²SCAN", "starting_structure": "a guess, made by putting other elements into another crystal's structure, and relaxing or resizing it with learned potentials"}, "ground_state": {"method": "r²SCAN", "program": "our DFT code", "energy_above_hull_meV_per_atom": 0, "magnetic_order": "none"}, "run_times": {"this_property": ["Our DFT code, r²SCAN single point with Bader charges (22 atoms, 144 k-points): 25 s on 16 vCPUs (Intel Xeon)."]}}